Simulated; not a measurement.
{"material": "perovskite CaTiO₃ with 2 La for Ca and 2 Al for Ti in 8 formula units, with its cations in a quasi-random order, stress-free", "wanted": "its energy against competing phases", "series": ["perovskite CaTiO₃ with n times 1 La for Ca and 1 Al for Ti, with its cations in a quasi-random order, stress-free: the share changes", "perovskite ATiO₃ with 2 La for A and 2 Al for Ti in 8 formula units, with its cations in a quasi-random order, stress-free: A changes", "perovskite CaTiO₃ with 2 M for Ca and 2 Al for Ti in 8 formula units, with its cations in a quasi-random order, stress-free: M changes", "perovskite CaTiO₃ with 2 La for Ca and 2 M for Ti in 8 formula units, with its cations in a quasi-random order, stress-free: M changes", "perovskite CaTiO₃ with 2 La for Ca in 8 formula units, made neutral, with its cations in a quasi-random order, stress-free: what makes it neutral changes"], "method": "Plane-wave PAW DFT in VASP 6.6.1 (a patched build, r10), at 0 K and without spin, in a neutral periodic cell, Ca₆La₂Ti₆Al₂O₂₄. It has a cutoff of 600 eV, mostly the GW potentials, a correction for Pulay stress, and 8 k-points, moved a quarter of a step off Γ. Its cations' order is the one in that cell whose pair correlations are nearest to a random alloy's. The learned potential PET-MAD searched for distortions from 34 shaken starts, and PBEsol relaxed its lowest 3 minima and went on from the lowest. As the cell repeats, its added La and Al atoms form endless rows of sites under 4 Å apart. Each functional relaxed the atoms and the lattice itself, and went on downhill wherever a vibration at Γ was unstable, alone or with a strain, whose stiffness was taken from the learned potential. So only distortions with this cell's period were tried. Each other phase has its own search and relaxations, in a cell and on a k-mesh of its own. HSE06's energies are for the r²SCAN+rVV10 structures, as PBEsol's on a fine k-mesh plus the hybrid's change from it on a coarse one.", "definitions": "A formula unit is that of the undoped host, CaTiO₃, with its share of any added or missing atoms. Energies have no zero-point or thermal part, and no surfaces. A cell's framework is the bonds of the cations on Ti's sites, up to 1.3 times each one's mean length. The cell counts as its phase while it keeps most of the ideal framework's bonds, gains few others, and keeps roughly its shape, so it may be tilted, distorted, or rebuilt around a dopant. Coordinations are Hoppe's effective ones. Other compounds of these elements, which weren't tried, may lie lower.", "known_errors": ["These energies have no check against measurements for such oxides.", "In four cases, finer k-meshes moved these energies by up to 1.5 meV per formula unit (6% of that difference), and HSE06's by up to 4 meV (1% of that one).", "A doped cell is one arrangement, and not an average over them. So the arrangement, and the cell's shape, can decide the sign of a change, and of a trend with the share.", "The learned potential slightly favours polar forms. Of the first 135 cells that were searched again from another seed, two ended lower, by 1 and 4 meV per formula unit. "], "a_formula_unit_could_split_into": {"perovskite CaTiO₃": 0.75, "perovskite LaAlO₃": 0.25}, "its energy over the compounds into which it could split, in meV per formula unit": {"r²SCAN+rVV10": 55.7, "PBEsol": 44.0, "LDA": 55.8, "HSE06": 42.3, "methods_agree_on_the_sign": "yes"}, "each_phase_in_r²SCAN+rVV10": {"perovskite": {"space_group": "P1", "a_b_c_A": [3.818, 3.804, 3.806], "volume_per_formula_unit_A3": 55.27, "mean_bond_A_and_coordination": {"La": [2.579, 9.5], "Ca": [2.513, 8.3], "Ti": [1.944, 5.9], "Al": [1.912, 6.0]}, "framework's_bonds": {"ideal": 48, "lost": 0, "new": 0}, "largest_shift_from_an_ideal_site_A": 0.49, "HSE06_gap_eV": 3.77}, "perovskite CaTiO₃": {"space_group": "Pnma", "a_b_c_A": [3.813, 3.813, 3.802], "volume_per_formula_unit_A3": 55.25, "mean_bond_A_and_coordination": {"Ca": [2.462, 7.7], "Ti": [1.953, 6.0]}, "framework's_bonds": {"ideal": 24, "lost": 0, "new": 0}, "largest_shift_from_an_ideal_site_A": 0.44, "HSE06_gap_eV": 3.97}, "perovskite LaAlO₃": {"space_group": "Imma", "a_b_c_A": [3.784, 3.775, 3.784], "volume_per_formula_unit_A3": 54.04, "mean_bond_A_and_coordination": {"La": [2.65, 11.4], "Al": [1.896, 6.0]}, "framework's_bonds": {"ideal": 24, "lost": 0, "new": 0}, "largest_shift_from_an_ideal_site_A": 0.18, "HSE06_gap_eV": 5.15}}, "run_times": ["a search with the learned potential PET-MAD, 3 runs (20 to 40 atoms): 93 to 248 s each on 16 vCPUs (AMD EPYC).", "PBEsol relaxation in VASP, 4 runs (40 atoms): 351 to 479 s each on 32 vCPUs (AMD EPYC).", "PBEsol forces on displaced atoms in VASP, 13 runs (40 atoms): 1,033 to 2,181 s each on 32 vCPUs (AMD EPYC, Intel Xeon).", "r²SCAN+rVV10 relaxation in VASP, 2 runs (40 atoms): 916 to 1,380 s each on 32 vCPUs (AMD EPYC).", "PBEsol permittivity and Born charges by perturbation theory in VASP, 2 runs (40 atoms): 1,894 to 2,606 s each on 32 vCPUs (AMD EPYC, Intel Xeon).", "r²SCAN+rVV10 forces on displaced atoms in VASP, 6 runs (40 atoms): 925 to 1,662 s each on 32 vCPUs (AMD EPYC, Intel Xeon).", "r²SCAN+rVV10 relaxation under constant forces in VASP, 4 runs (40 atoms): 435 to 1,729 s each on 32 vCPUs (AMD EPYC).", "r²SCAN+rVV10 levels on a fine mesh in VASP (40 atoms): 617 s on 32 vCPUs (Intel Xeon).", "PBEsol relaxation under constant forces in VASP, 2 runs (40 atoms): 448 to 550 s each on 32 vCPUs (AMD EPYC).", "PBEsol levels on a fine mesh in VASP, 2 runs (40 atoms): 398 to 494 s each on 32 vCPUs (AMD EPYC).", "LDA relaxation in VASP (40 atoms): 489 s on 32 vCPUs (AMD EPYC).", "LDA forces on displaced atoms in VASP, 6 runs (40 atoms): 144 to 1,586 s each on 32 vCPUs (AMD EPYC, Intel Xeon).", "LDA permittivity and Born charges by perturbation theory in VASP (40 atoms): 1,722 s on 32 vCPUs (AMD EPYC).", "LDA relaxation under constant forces in VASP, 2 runs (40 atoms): 391 to 435 s each on 32 vCPUs (AMD EPYC).", "LDA levels on a fine mesh in VASP (40 atoms): 394 s on 32 vCPUs (Intel Xeon).", "HSE06 single point in VASP, 3 runs (20 to 40 atoms): 255 to 706 s each on 32 vCPUs (AMD EPYC, Intel Xeon).", "dielectric-dependent hybrid single point in VASP (40 atoms): 857 s on 32 vCPUs (AMD EPYC).", "PBEsol relaxation in VASP, 6 runs (20 atoms): 97 to 380 s each on 16 vCPUs (AMD EPYC, Intel Xeon).", "PBEsol forces on displaced atoms in VASP, 4 runs (20 atoms): 582 to 889 s each on 16 vCPUs (AMD EPYC, Intel Xeon).", "r²SCAN+rVV10 relaxation in VASP, 2 runs (20 atoms): 630 to 671 s each on 16 vCPUs (AMD EPYC).", "PBEsol permittivity and Born charges by perturbation theory in VASP, 2 runs (20 atoms): 805 to 872 s each on 16 vCPUs (AMD EPYC).", "r²SCAN+rVV10 forces on displaced atoms in VASP, 5 runs (20 atoms): 498 to 1,066 s each on 16 vCPUs (AMD EPYC, Intel Xeon).", "LDA relaxation in VASP, 2 runs (20 atoms): 141 to 229 s each on 16 vCPUs (AMD EPYC).", "LDA forces on displaced atoms in VASP, 3 runs (20 atoms): 151 to 623 s each on 16 vCPUs (AMD EPYC).", "PBEsol levels on a fine mesh in VASP, 2 runs (20 atoms): 107 to 130 s each on 16 vCPUs (AMD EPYC, Intel Xeon)."]}